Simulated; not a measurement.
{"formula": "Na3YI6", "space_group": "C2", "property": "effective masses", "method": {"name": "r²SCAN+rVV10 without spin–orbit coupling or phonons, as the bare bands' conductivity masses, averaged over each edge's carriers at 300 K", "program": "The DFT code and BoltzTraP2 26.3.1", "known_error": "In our tests against HSE06 with spin–orbit coupling, r²SCAN's mean masses were 8% off for the electrons of 12 semiconductors and 13% off for the holes of nine, which were mostly too light."}, "notes": ["A carrier's mass is the harmonic mean over directions.", "The distance to the next band is the least at one k-point, among the states within 0.1 eV of the edge.", "Spin–orbit coupling on its heavy atoms can change the masses markedly.", "Coordinates of k are in the reciprocal axes of the conventional cell.", "The remaining notes are on the crystal's structure and ground state.", "The gap of a halide in r²SCAN+rVV10 is typically 25 to 35% too narrow, by our tests.", "With spin–orbit coupling a gap in r²SCAN+rVV10 is usually too narrow, so it needn't be nearer the real one than the gap without."], "values": {"electron_mass_mₑ": 1.6, "electron_masses_by_direction_mₑ": {"at 8° from the normal to the bc plane": 1.4, "at 8° from c": 1.7, "along b": 1.8}, "electron_density_of_states_mass_mₑ": 3.2, "effective_density_of_conduction_states_at_300_K_per_cm3": 1.4e+20, "conduction_bottom_at": "zone-boundary point k = (0, 1, 0)", "distance_to_the_next_conduction_band_eV": 0.03, "hole_mass_mₑ": 1.7, "hole_masses_by_direction_mₑ": {"at 5° from the normal to the ab plane": 0.95, "at 5° from a": 2.5, "along b": 3.4}, "hole_density_of_states_mass_mₑ": 2.7, "effective_density_of_valence_states_at_300_K_per_cm3": 1.1e+20, "valence_top_at": "Γ", "distance_to_the_next_valence_band_eV": 0.0}, "structure": {"cell": {"a": 7.752, "b": 13.359, "c": 7.692, "beta": 110.04}, "sites": [["Na", "2a", 0, 0, 0], ["Na", "2a", 0, 0.3352, 0], ["Na", "2b", 0, 0.8382, 0.5], ["Y", "2a", 0, 0.6671, 0], ["I", "4c", 0.2374, 0.6675, 0.7575], ["I", "4c", 0.2435, 0.8267, 0.2472], ["I", "4c", 0.2434, 0.508, 0.2468]], "relaxed_in": "r²SCAN+rVV10", "starting_structure": "a guess, made by putting other elements into another crystal's structure, and relaxing or resizing it with learned potentials"}, "ground_state": {"method": "r²SCAN+rVV10", "program": "dft", "energy_above_hull_meV_per_atom": 9, "magnetic_order": "none"}, "run_times": {"this_property": ["r²SCAN+rVV10 single point with band energies, 6 runs (10 atoms, 3×3×3 k-mesh): from 6 s (bands at 46 k-points) to 35 s (bands at 259 k-points) on 16 vCPUs, summing to 2.0 min.", "BoltzTraP2, band interpolation and Boltzmann transport (10 atoms, 8 bands, 629 irreducible k-points): 32 s on 4 vCPUs (AMD EPYC).", "Together these used 34 vCPU-minutes."]}}